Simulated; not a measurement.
{"series": "Local modes of N_S in bulk 2H-WS₂, by charge", "what_changes": "the charge", "about": "These values are gathered from the members' own records, and the series may have further members that aren't given here. A pair of members is compared in the methods that have both. The methods disagree on it if two put it in opposite orders, each by more than any stated margin, and it's otherwise too close to tell if one is within that margin. Signs are counted likewise. A percentage is null where the mean size is within the margin. Agreement between methods doesn't show that they're right.", "quantities": [{"quantity": "the harmonic wavenumber of the highest local vibrational mode of the defect's light atoms and their neighbours, in cm⁻¹", "methods_and_checks": ["Plane-wave PAW DFT in VASP, by finite displacements, in cells of 64 to 224 sites. Each method relaxes the defect itself, on one fixed lattice. A mode counts as local only outside the host's phonon bands, so a defect with none may still vibrate faster than one whose mode lies in a gap between them. Another method's value is for the mode that is highest in r²SCAN, though it may not be that method's own highest. It's r²SCAN's value times their ratio, which may be from a smaller cell or fewer k-points. A small v is a vacancy. For modes of heavier atoms, r²SCAN passed a check against 45 measured lines in semiconductors, with none in an oxide. It found no mode for one. Its harmonic values of the rest were 2.0% off on average and 9% at worst, and its changes between defects in one host were 8% off, with the right sign in 269 of the 270 that were over 3%. HSE06 was about 2% off, and PBEsol and RPBE 3 to 4% too low."], "members": [{"member": "-1", "note": "In r²SCAN it lies 34% above the host's phonon bands. The light atom with the largest share is N (90%), which is nearest to W at 2.02 Å and W at 2.02 Å.", "r²SCAN": 602.0, "HSE06": 611.0, "PBEsol": 588.0, "RPBE": 580.0}, {"member": "0", "note": "In r²SCAN it lies 37% above the host's phonon bands. The light atom with the largest share is N (91%), which is nearest to W at 2.01 Å and W at 2.01 Å.", "r²SCAN": 615.0, "HSE06": 626.0, "PBEsol": 600.0, "RPBE": 594.0}], "agreement": {"margin": 10.0, "all methods": {"on_each_member's_sign": {"agree": 2, "disagree": 0}, "on_each_pair's_order": {"agree": 1, "disagree": 0}}, "HSE06 against r²SCAN": {"on_each_member's_sign": {"agree": 2, "disagree": 0}, "on_each_pair's_order": {"agree": 1, "disagree": 0}, "mean_difference": 10.0, "mean_absolute_difference_as_percent_of_the_mean_size": 1.6, "mean_absolute_difference_in_changes_between_members_as_percent_of_their_mean_size": 15.4}, "PBEsol against r²SCAN": {"on_each_member's_sign": {"agree": 2, "disagree": 0}, "on_each_pair's_order": {"agree": 1, "disagree": 0}, "mean_difference": -14.5, "mean_absolute_difference_as_percent_of_the_mean_size": 2.4, "mean_absolute_difference_in_changes_between_members_as_percent_of_their_mean_size": 7.7}, "RPBE against r²SCAN": {"on_each_member's_sign": {"agree": 2, "disagree": 0}, "on_each_pair's_order": {"agree": 1, "disagree": 0}, "mean_difference": -21.5, "mean_absolute_difference_as_percent_of_the_mean_size": 3.5, "mean_absolute_difference_in_changes_between_members_as_percent_of_their_mean_size": 7.7}}}]}